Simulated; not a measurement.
{"formula": "SrTmSi4N7", "space_group": "P6_3mc", "property": "band gap", "method": {"name": "HSE06, without phonons or spin–orbit coupling", "program": "our DFT code", "known_error": "In our tests on crystals other than halides to which it gave 4 to 6 eV, HSE06 missed 14 measured band gaps by 0.4 eV on average, nearly always too narrow, and 28 edges of absorption by as much, either way."}, "notes": ["Real 4f levels can lie within the gap, and absorb light below it.", "The remaining notes are on the crystal's structure and ground state.", "Tm is calculated as trivalent, with its 4f electrons held in the core, so their moment and levels are left out. Its PAW file is pslibrary's, regenerated with an added f projector that was set by agreement with VASP.", "Tm's empty 4f level may really lie below the conduction band, and narrow the gap."], "values": {"band_gap_eV": 4.3, "gap_type": "indirect", "valence_top_at": "M", "conduction_bottom_at": "Γ", "least_direct_gap_eV": 4.45, "least_direct_gap_at": "Γ"}, "structure": {"cell": {"a": 5.984, "c": 9.752}, "sites": [["Sr", "2b", "1/3", "2/3", 0], ["Tm", "2b", "1/3", "2/3", 0.3707], ["Si", "2a", 0, 0, 0.4467], ["Si", "6c", 0.1738, 0.8262, 0.6804], ["N", "2a", 0, 0, 0.2556], ["N", "6c", 0.154, 0.846, 0.5064], ["N", "6c", 0.4893, 0.5107, 0.7337]], "relaxed_in": "r²SCAN", "starting_structure": "a guess, made by putting other elements into another crystal's structure, and relaxing or resizing it with learned potentials"}, "ground_state": {"method": "r²SCAN", "program": "our DFT code", "energy_above_hull_meV_per_atom": 0, "band_gap_eV": 3.57, "magnetic_order_without_4f_moments": "none"}, "run_times": {"this_property": ["Our DFT code, HSE06 single point with band energies (26 atoms, 32 k-points, bands at 2 k-points): 1.7 min on 16 vCPUs (Intel Xeon)."]}}